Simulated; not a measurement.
{"formula": "Zr5GaSi3", "space_group": "P6_3/mcm", "property": "Bader charges", "method": {"name": "r²SCAN, with Bader's analysis of the density", "program": "our DFT code", "known_error": "In our tests on over 100 crystals, our DFT code's and VASP's mean charges of an element differed by 0.01 e in the median, and by about 0.3 e at most, in perchlorates, where our DFT code's match a calculation with all the electrons."}, "notes": ["Sites are numbered by element in the order of the structure's list, and are given only where an element's atoms differ by 0.05 e or more.", "A Bader charge is not an oxidation state: in a salt it's usually smaller, and in an alloy it also counts how the atoms share the space.", "Our own script averages the atoms' charges, and gives any maximum of the density on a bond between two like atoms of a non-metal or metalloid to those atoms.", "Electrons between the atoms, as in an electride, count as an atom's unless the density has a maximum there."], "values": {"mean_charges_e": {"Zr": 1.23, "Ga": -1.02, "Si": -1.71}, "charges_of_unlike_sites_e": {"Zr1": 1.06, "Zr2": 1.34}, "mean_basin_volumes_Å3": {"Zr": 15.3, "Ga": 18.6, "Si": 23.8}}, "structure": {"cell": {"a": 8.235, "c": 5.672}, "sites": [["Zr", "4d", "1/3", "2/3", 0], ["Zr", "6g", 0.2756, 0, 0.25], ["Ga", "2b", 0, 0, 0], ["Si", "6g", 0.6147, 0, 0.25]], "relaxed_in": "r²SCAN", "starting_structure": "a guess, made by putting other elements into another crystal's structure, and relaxing or resizing it with learned potentials"}, "ground_state": {"method": "r²SCAN", "program": "our DFT code", "energy_above_hull_meV_per_atom": 108, "magnetic_order": "none"}, "run_times": {"this_property": ["Our DFT code, r²SCAN single point with Bader charges (18 atoms, 324 k-points): 62 s on 4 vCPUs (Intel Xeon)."]}}